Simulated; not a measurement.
{"film": "amorphous SnO₂", "defect": "an oxygen vacancy", "series": "Oxygen vacancies in amorphous SnO₂, from site to site", "method": "Plane-wave PAW DFT in our DFT code, at the one k-point (¼, ¼, ¼) and at the film's own fixed lattice. r²SCAN found the structures, with the middle of a smooth cutoff at 330 eV in the searches and then at 540 eV. HSE06, DD-PBE0 and HISS are single points at those structures, at 510 eV. DD-PBE0 has 1/ε∞ = 0.259 of exact exchange, by the film's calculated ε∞, and HISS is a double range-separated hybrid. An even number of electrons was relaxed without spin, and then tested for a lower magnetic state in r²SCAN, but in the hybrids only at saddles with a narrow gap. \"HSE06, relaxed\" is no single point, but has each structure converged again in HSE06. At each charge DFT relaxed starting structures about the site, and for a full shell that stayed there a learned potential proposed more. The lowest form at the site was taken, which needn't be the lowest in the cell. Where hops were searched, it then settled, step by step, into any lower minimum that it reaches with its electrons kept, either over less than 0.2 eV or, if that minimum is no hop away, by a way no higher than its lowest hop. Values are for the settled form unless they say otherwise. A vacancy lies at that O site of the perfect film which is left over when all O are matched to those by the least movement, so it can move while trapped electrons stay on some of the same metals. An ionised one often settles at another site, and its main level then includes that move. Annealing, which wasn't done, would let an ionised one find lower sites and the glass close up further about it, and so raise its levels. Where no other start held two electrons, some moved metals or an O by 1 to 3 Å to make room for them, and how fast such a form arises is unknown. A hop moves an O or H by over 1.5 Å to another site, or changes what an H is bonded to. It keeps any trapped electrons at every minimum and saddle on its way, and in r²SCAN has a barrier back of at least 0.15 eV. Its barrier is r²SCAN's highest saddle over the start, with no zero-point energy or correction for images. Where it has several, those within 0.1 eV of that one were tested too, and some lower ones, as where its prefactor is large. Its rate adds the waiting time over any of them that lengthens the wait by a quarter or more in some method. An untested one may still be the slowest. A rate is along that one way, and counts no time in any minimum but the start. A hop's end may fall further. A single hop may be undone, so these aren't the activation energies of diffusion. Climbing-image nudged elastic bands (NEBs) ran towards the likeliest neighbouring minima. A saddle was sought at each hump, and any that converged was relaxed down both sides, until saddles, or NEBs with no hump, joined the two ends, or a few rounds had run. The lowest hops found are given, with each sort of end in turn. Rates are from harmonic transition-state theory with quantum modes and no thermal expansion, times Skodje and Truhlar's tunnelling factor for a parabolic barrier. A prefactor is one saddle's rate divided by exp(−barrier/kT), so it includes the zero-point energy, which the barrier leaves out. Every method's rate has r²SCAN's prefactor, in which any other mode within 15 cm⁻¹ of zero counts as 15. The modes are the whole cell's, at the lower cutoff. Structures and charges are r²SCAN's. A metal counts as bonded to O and to H within 2.6 and 2.35 Å for Sn. A bond to O is broken or made if it passes that by 0.15 Å on both sides. Coordinates are in Å from the O, the vacant site, the H or the middle of two H.", "film's_making": "The film is modelled by 6 cubic and periodic cells of 156 atoms, with no surface and no hydrogen of their own. They're fully oxidised (Sn at +4), so no cation dopes them, and they have no carriers. A learned potential cooled each from a melt, at 30 K/ps from 1,900 to 700 K, at no pressure. r²SCAN relaxed the cells to zero pressure, though a cube keeps a shear stress, mostly of 1 to 2 GPa, and aged them: it put a vacancy (neutral, and +2) or a proton at each O, or a hydride beside each metal atom, relaxed, undid that and relaxed again, and kept forms that were over 0.04 eV lower with no O–O or metal–metal bond. A wider search can still find lower ones. A sputtered or ALD film isn't made so, and its structure may differ.", "known_errors": "A random sample of defects was repeated, across some tens of amorphous oxides of In or Sn with various other cations. At the same structures, 55 r²SCAN barriers differed in VASP by 0.04 eV (root mean square; 5% of their mean). Against the RPA at the same structures, 227 barriers differed by 14% of their mean in r²SCAN, 8% in HSE06, 7% in DD-PBE0 and 18% in HISS (root mean squares). On average r²SCAN's were 7% lower, and HISS's 7% higher. The following tests are of the same methods in amorphous In–Ga–Zn oxides, and not in this film. At 34 sites r²SCAN's search was repeated with twice the effort and another seed. Of their 50 lowest barriers, 37 stayed within 0.05 eV. The rest moved by a median of 24%, and three several-fold, mostly as the defect began in another form. At the full cutoff and with opposite finite differences, 12 hops' r²SCAN prefactors moved by 0.08 of a decade (root mean square; 20%), but the harmonic approximation itself wasn't tested. Converged again in cells eight times as large, in r²SCAN at the lower cutoff, 61 barriers moved by 0.10 eV (root mean square; 12% of their mean), and most where the defect rearranges the film widely. Nine more had saddles whose filled level lay over r²SCAN's conduction edge or within 0.3 eV of it, and at least four of those ionised. Even with their electrons kept at the defect, the nine fell by 25% on average (17% in HSE06 at those structures), and two by over 75%. ", "lab_check": "Nothing that this method gives for defects in this film has been checked against measurements. Against six measured amorphous oxides with Sn or Mg, HSE06's gaps were on average 31% too narrow, and HISS's and DD-PBE0's 12 and 15% off (root mean squares). What follows is of the same method in oxides of In, Ga and Zn alone. We found no measured barrier or rate that is known to be this defect's, so these values are unchecked. Models of films' anneals and transistors' drift that were built on like calculations have missed their tests against measurements.", "cell": {"atoms": "Sn52 O104", "side_Å": 12.57, "film's_density_g/cm³": 6.41}, "site": "cell 5, site 112 (Sn3), an O that was chosen at random, apart from its cell's others", "charges": [{"charge": "+2", "start": {"vacant_O_site_in_the_perfect_film,_which_isn't_the_chosen_one": {"its_metals_(and_how_many_O_each_has)": "Sn at 1.98 Å (5 O), Sn at 2.02 Å (6 O), Sn at 2.55 Å (6 O)", "Bader_charge_e": -1.28, "electron's_potential_energy_over_the_mean_at_O_eV": 0.1}}, "search": "31 relaxations at neighbouring places, 68 NEBs and 62 saddles", "hops": [{"hop": "the vacancy moves", "saddles_on_the_way": 4, "film's_change": {"furthest_move": "O by 2.13 Å", "move_over_0.5_Å": "19 O and 5 Sn", "bonds_broken": "10 Sn–O", "bonds_made": "8 Sn–O"}, "saddle": {"its_unstable_mode_moves_most": "Sn", "moving_O's_metals": "Sn at 1.98 Å (5 O), Sn at 2.02 Å (5 O)", "atoms_within_3.5_Å_of_the_moving_O_xyz": "O 0.00 0.00 0.00; Sn 1.70 -0.95 0.34; Sn -1.50 -0.23 -1.34; O -2.42 0.87 0.22; O 2.36 -0.47 -1.51; Sn -0.56 2.23 1.70; O 0.77 -1.99 1.96; O -0.66 0.52 2.81; O -0.62 2.98 -0.08; O -0.75 -0.06 -3.14; O 2.56 -0.14 2.00; O 0.80 -2.35 -2.33; O 1.12 1.63 -2.81", "imaginary_wavenumber_cm⁻¹": 53}, "end": {"metals_about_the_emptied_site": "Sn3"}, "end_over_the_start_eV": {"r²SCAN": 0.26, "HSE06": 0.55, "DD-PBE0": 0.57, "HISS": 0.96}, "barrier_eV": {"r²SCAN": 0.61, "HSE06": 0.8, "DD-PBE0": 0.82, "HISS": 1.11}, "barrier's_range_across_methods": {"eV": 0.5, "percent_of_their_mean": 59}, "zero-point_change_eV": -0.07, "other_saddles_that_slow_it": [{"over_r²SCAN's_highest_eV": {"r²SCAN": -0.12, "HSE06": -0.31, "DD-PBE0": -0.31, "HISS": -0.52}, "imaginary_wavenumber_cm⁻¹": 43, "zero-point_change_eV": -0.03, "prefactor_THz": {"100 °C": 17.0, "250 °C": 16.0, "400 °C": 16.0}}], "rates": {"100 °C": {"prefactor_THz": 120.0, "log10_of_the_rate_per_second": {"r²SCAN": 5.8, "HSE06": 3.3, "DD-PBE0": 3.0, "HISS": -0.9}, "range_in_decades": 6.6}, "250 °C": {"prefactor_THz": 91.0, "log10_of_the_rate_per_second": {"r²SCAN": 7.9, "HSE06": 6.2, "DD-PBE0": 6.1, "HISS": 3.3}, "range_in_decades": 4.6}, "400 °C": {"prefactor_THz": 80.0, "log10_of_the_rate_per_second": {"r²SCAN": 9.1, "HSE06": 7.9, "DD-PBE0": 7.8, "HISS": 5.6}, "range_in_decades": 3.5}}, "notes": ["Its rates count the other saddle given too, while the barrier and the prefactor beside them are those of r²SCAN's highest alone. A height over it is from single points at both saddles, as the search left them, with spin tested only at a narrow gap."]}, {"hop": "the vacancy moves", "saddles_on_the_way": 2, "at_the_highest": "a rearrangement on the way", "film's_change": {"furthest_move": "O by 2.77 Å", "move_over_0.5_Å": "13 O and 4 Sn", "bonds_broken": "10 Sn–O", "bonds_made": "10 Sn–O"}, "saddle": {"its_unstable_mode_moves_most": "O", "moving_O's_metals": "Sn at 2.02 Å (6 O), Sn at 2.06 Å (6 O), Sn at 2.16 Å (6 O)", "atoms_within_3.5_Å_of_the_moving_O_xyz": "O 0.00 0.00 0.00; Sn -0.08 1.85 0.81; Sn 1.14 -1.41 -0.98; Sn -2.01 -0.74 -0.25; O -2.18 1.07 0.64; O -0.95 -1.67 -1.70; O -0.26 0.69 2.51; Sn 0.15 -1.50 2.15; O 2.65 -0.21 -0.42; O 0.56 -2.59 0.51; O 1.45 2.48 -0.69; O -1.97 -1.43 1.69; O 1.32 -0.39 -2.79; O -1.06 3.22 -0.30; O -0.84 0.83 -3.28", "imaginary_wavenumber_cm⁻¹": 50}, "end": {"metals_about_the_emptied_site": "Sn3"}, "end_over_the_start_eV": {"r²SCAN": -0.02, "HSE06": 0.25, "DD-PBE0": 0.28, "HISS": 0.66}, "barrier_eV": {"r²SCAN": 0.67, "HSE06": 0.91, "DD-PBE0": 0.94, "HISS": 1.34}, "barrier's_range_across_methods": {"eV": 0.68, "percent_of_their_mean": 70}, "zero-point_change_eV": -0.09, "other_saddles_that_slow_it": [{"over_r²SCAN's_highest_eV": {"r²SCAN": -0.07, "HSE06": -0.17, "DD-PBE0": -0.18, "HISS": -0.32}, "imaginary_wavenumber_cm⁻¹": 53, "zero-point_change_eV": -0.04, "prefactor_THz": {"100 °C": 22.0, "250 °C": 20.0, "400 °C": 19.0}}], "rates": {"100 °C": {"prefactor_THz": 1600.0, "log10_of_the_rate_per_second": {"r²SCAN": 5.3, "HSE06": 2.8, "DD-PBE0": 2.4, "HISS": -2.9}, "range_in_decades": 8.2}, "250 °C": {"prefactor_THz": 1200.0, "log10_of_the_rate_per_second": {"r²SCAN": 7.5, "HSE06": 5.9, "DD-PBE0": 5.7, "HISS": 2.1}, "range_in_decades": 5.4}, "400 °C": {"prefactor_THz": 1000.0, "log10_of_the_rate_per_second": {"r²SCAN": 8.8, "HSE06": 7.6, "DD-PBE0": 7.4, "HISS": 4.9}, "range_in_decades": 3.9}}, "notes": ["Its prefactor is unusually large, as the modes are much softer at the saddle. The harmonic rate may be too high.", "Its rates count the other saddle given too, while the barrier and the prefactor beside them are those of r²SCAN's highest alone. A height over it is from single points at both saddles, as the search left them, with spin tested only at a narrow gap."]}, {"hop": "the vacancy moves", "saddles_on_the_way": 4, "film's_change": {"furthest_move": "O by 2.38 Å", "move_over_0.5_Å": "14 O and 3 Sn", "bonds_broken": "9 Sn–O", "bonds_made": "8 Sn–O"}, "saddle": {"its_unstable_mode_moves_most": "O", "moving_O's_metals": "Sn at 1.91 Å (5 O), Sn at 2.52 Å (7 O)", "atoms_within_3.5_Å_of_the_moving_O_xyz": "O 0.00 0.00 0.00; Sn 0.02 -1.33 1.36; Sn 1.70 1.17 -1.44; O -0.26 1.42 -2.07; O 2.43 1.05 0.43; O -1.76 -2.15 0.59; O 1.39 -0.86 -2.33; Sn -0.60 -0.76 -2.83; O -2.27 -0.17 -2.04; Sn -2.97 -0.77 -0.33; O 0.87 2.96 -0.22; O -0.44 -2.56 -1.76; O 1.13 -0.32 2.92; O 1.23 -2.86 0.74; O -2.01 2.50 0.74; Sn -0.98 3.04 -0.93; Sn 1.55 -2.64 -1.31", "imaginary_wavenumber_cm⁻¹": 86}, "end": {"metals_about_the_emptied_site": "Sn3"}, "end_over_the_start_eV": {"r²SCAN": -0.74, "HSE06": -0.69, "DD-PBE0": -0.68, "HISS": -0.56}, "barrier_eV": {"r²SCAN": 0.79, "HSE06": 0.9, "DD-PBE0": 0.92, "HISS": 1.11}, "barrier's_range_across_methods": {"eV": 0.32, "percent_of_their_mean": 34}, "zero-point_change_eV": -0.05, "rates": {"100 °C": {"prefactor_THz": 150.0, "log10_of_the_rate_per_second": {"r²SCAN": 3.5, "HSE06": 2.0, "DD-PBE0": 1.8, "HISS": -0.8}, "range_in_decades": 4.3}, "250 °C": {"prefactor_THz": 130.0, "log10_of_the_rate_per_second": {"r²SCAN": 6.5, "HSE06": 5.4, "DD-PBE0": 5.3, "HISS": 3.4}, "range_in_decades": 3.1}, "400 °C": {"prefactor_THz": 120.0, "log10_of_the_rate_per_second": {"r²SCAN": 8.2, "HSE06": 7.3, "DD-PBE0": 7.2, "HISS": 5.8}, "range_in_decades": 2.4}}}], "notes": ["At the start, relaxing in HSE06 led to another structure, with a move of 0.7 Å, so that has no value."]}, {"charge": "0", "start": {"vacant_O_site_in_the_perfect_film": {"its_metals_(and_how_many_O_each_has)": "Sn at 1.97 Å (5 O), Sn at 2.07 Å (6 O), Sn at 2.09 Å (5 O)", "Bader_charge_e": -1.27, "electron's_potential_energy_over_the_mean_at_O_eV": -0.75}, "trapped_electrons": {"of_the_highest_filled_level": "Sn with 5 O has 16% (and gains 0.64 e), Sn with 4 O has 10% (and gains 0.47 e)", "closest_of_those_metals": "Sn–Sn at 2.95 Å, against 3.49 in the perfect film"}}, "search": "13 relaxations at neighbouring places, 22 NEBs and 24 saddles", "ionising": "It can give electrons to the conduction band. In r²SCAN the lowest such way found has its top 0.90 eV over the start. That is only an upper bound, and has no rate, since the band lies well over its true edge at this k-point. That way is lower than any hop that was found at this charge, so in r²SCAN it would probably ionise first.", "hops": [{"hop": "the vacancy moves", "saddles_on_the_way": 2, "at_the_highest": "a rearrangement on the way", "film's_change": {"furthest_move": "O by 2.59 Å", "move_over_0.5_Å": "2 O and 1 Sn", "bonds_broken": "3 Sn–O", "bonds_made": "4 Sn–O"}, "saddle": {"its_unstable_mode_moves_most": "O", "moving_O's_metals": "Sn at 2.09 Å (5 O), Sn at 2.17 Å (6 O), Sn at 2.25 Å (5 O)", "atoms_within_3.5_Å_of_the_moving_O_xyz": "O 0.00 0.00 0.00; Sn -0.66 1.83 -0.76; Sn 1.91 0.43 0.94; Sn -1.46 -1.41 0.95; O 2.33 -1.04 -0.44; O -0.97 2.29 1.24; Sn 0.86 -1.92 -1.86; O -1.26 -0.17 2.64; O 0.58 1.46 -2.48; O 1.52 -1.11 2.31; O -2.97 0.00 0.72; O -1.08 -1.49 -2.50; O -2.27 1.33 -1.79", "imaginary_wavenumber_cm⁻¹": 164}, "end": {"trapped_electrons": {"of_the_highest_filled_level": "Sn with 4 O has 18% (and gains 0.83 e), Sn with 5 O has 6% (and gains 0.28 e)", "closest_of_those_metals": "Sn–Sn at 3.18 Å, against 3.60 in the perfect film"}, "metals_about_the_emptied_site": "Sn2"}, "end_over_the_start_eV": {"r²SCAN": 0.58, "HSE06": 0.65, "DD-PBE0": 0.66, "HISS": 0.72, "HSE06, relaxed": 0.62}, "barrier_eV": {"r²SCAN": 0.99, "HSE06": 1.32, "DD-PBE0": 1.42, "HISS": 1.99, "HSE06, relaxed": 1.27}, "barrier's_range_across_methods": {"eV": 1.0, "percent_of_their_mean": 72}, "zero-point_change_eV": -0.09, "rates": {"100 °C": {"prefactor_THz": 250.0, "log10_of_the_rate_per_second": {"DD-PBE0": -4.8}}, "250 °C": {"prefactor_THz": 170.0, "log10_of_the_rate_per_second": {"DD-PBE0": 0.5}}, "400 °C": {"prefactor_THz": 140.0, "log10_of_the_rate_per_second": {"DD-PBE0": 3.5}}}, "notes": ["At the saddle, in r²SCAN, HSE06, HISS and relaxed HSE06, the highest filled level lies over the conduction edge or within 0.3 eV of it, so in a larger cell the band may take its electrons."]}], "notes": ["The search went on past any minimum in which its electrons stayed on the same two metals, or in the same lone pair of a Sn, Sb or Ge, and counted that as its own site."]}], "note_on_the_runs": "A run of rough relaxations has up to four, with the time of all and the steps of the longest.", "run_times": ["rough r²SCAN relaxations of a search, in our DFT code, 16 runs (155 atoms): 128 to 1,888 s each on 4 vCPUs (AMD EPYC, Intel Xeon).", "rough r²SCAN bands, with their saddles and descents, in our DFT code, 90 runs (155 atoms): 148 to 4,337 s each on 4 vCPUs (AMD EPYC, Intel Xeon).", "r²SCAN saddle search and single point, in our DFT code, 5 runs (155 atoms): 235 to 735 s each on 8 vCPUs (Intel Xeon).", "single points in HSE06, DD-PBE0, HISS, with the search for lower states, in our DFT code, 8 runs (155 atoms): 33 to 95 s each on one H100.", "HSE06 saddle search and single point, in our DFT code, 4 runs (155 atoms): 27 to 40 s each on one H100.", "r²SCAN relaxation and single point, in our DFT code, 4 runs (155 atoms): 197 to 301 s each on 8 vCPUs (Intel Xeon).", "HSE06 relaxation and single point, in our DFT code, 4 runs (155 atoms): 20 to 25 s each on one H100.", "the whole cell's rough r²SCAN force constants, by finite differences, in our DFT code, 9 runs (155 atoms): 142 to 200 s each on one H100.", "single points in r²SCAN, HSE06, DD-PBE0, HISS, with the search for lower states, in our DFT code, 5 runs (155 atoms): 34 to 51 s each on one H100."]}